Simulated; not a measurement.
{"formula": "Sm5O4(SeO3)2Cl3", "space_group": "C2/m", "property": "band gap", "method": {"name": "HSE06, without phonons or spin–orbit coupling", "program": "our DFT code", "known_error": "In our tests on crystals other than halides to which it gave 4 to 6 eV, HSE06 missed 14 measured band gaps by 0.4 eV on average, nearly always too narrow, and 28 edges of absorption by as much, either way."}, "notes": ["HSE06's band edges were sought on its k-mesh, at points where the ground state's bands lie at or near their edges, and where its own levels pointed to a narrower gap. So a place that symmetry doesn't fix is usually taken from those bands, and is only rough.", "Real 4f levels can lie within the gap, and absorb light below it.", "Coordinates of k are in the reciprocal axes of the conventional cell.", "The remaining notes are on the crystal's structure and ground state.", "Sm is calculated as trivalent, with its 4f electrons held in the core, so their moment and levels are left out. Its PAW file is pslibrary's, regenerated with an added f projector that was set by agreement with VASP.", "Sm's empty 4f level may really lie below the conduction band, and narrow the gap."], "values": {"band_gap_eV": 5.32, "gap_type": "indirect", "valence_top_at": "near k = (0.67, 0, −0.44)", "conduction_bottom_at": "near k = (0.04, 0.53, −0.49)", "least_direct_gap_eV": 5.37, "least_direct_gap_at": "Γ"}, "structure": {"cell": {"a": 12.499, "b": 5.524, "c": 9.922, "beta": 89.97}, "sites": [["Sm", "2a", 0, 0, 0], ["Sm", "4i", 0.2889, 0, 0.8938], ["Sm", "4i", 0.3976, 0, 0.2386], ["Se", "4i", 0.0894, 0, 0.3138], ["Cl", "2d", 0, 0.5, 0.5], ["Cl", "4i", 0.166, 0, 0.6464], ["O", "4i", 0.2192, 0, 0.2764], ["O", "8j", 0.0526, 0.2356, 0.2069], ["O", "8j", 0.1449, 0.2542, 0.9404]], "relaxed_in": "r²SCAN", "starting_structure": "a guess, made by putting other elements into another crystal's structure, and relaxing or resizing it with learned potentials"}, "ground_state": {"method": "r²SCAN", "program": "our DFT code", "energy_above_hull_meV_per_atom": 6, "band_gap_eV": 4.26, "magnetic_order_without_4f_moments": "none"}, "run_times": {"this_property": ["Our DFT code, HSE06 single point with band energies (20 atoms, 24 k-points, bands at 5 k-points): 4.0 min on 16 vCPUs (Intel Xeon)."]}}